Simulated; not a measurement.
{"property": "local vibrational modes of a defect", "host": "4H-SiC", "formula": "SiC", "defect": "an interstitial Si", "symbol": "Si_i", "charge": "0", "space_group_of_the_host": "P6_3mc", "series": ["Local modes of an interstitial atom in 4H-SiC", "Local modes of Si_i in 4H-SiC, by charge", "Local modes of Si_i(0) across hosts"], "method": "Every value is calculated by DFT, and not measured, in the plane-wave PAW program VASP 6.6.1, and is in the meta-GGA r²SCAN unless it's under another method's name. The cell has 96 sites, on the lattice of r²SCAN in our DFT code, with one mean-value k-point, a cutoff of 500 eV and the PAW files C_GW_new and Si. Each run began with a rough one in PBEsol. The form and spin that it starts from were the lowest at this charge in HSE06, in a search of many sites, shapes and spins in our DFT code, in which this charge is stable for some Fermi levels. That leaves out states whose carrier spreads into the host's bands. Such a search misses a lower form in about 4% of cases. r²SCAN relaxed that start, and moved the light atom (Si#1) by ±0.02 Å along three axes. The other force constants began as the perfect supercell's in r²SCAN, with guessed springs for new bonds. Those that a local mode needs were then calculated, by further moves along it, until at least 95% of it lay along calculated moves. That analysis is by our own code. To compare methods, the screened hybrid HSE06 and the GGAs PBEsol and RPBE were each set to relax the defect in that cell, and to move it there along the highest of those modes, up to three (only the highest of a degenerate set), allowing for a small change in their shape. All keep that one lattice. Each method's own would change its values. There is no dispersion term, spin–orbit coupling, temperature or zero-point expansion of the lattice.", "lab_check": "For modes of heavier atoms, r²SCAN passed a check against 45 measured lines in semiconductors, with none in an oxide. It found no mode for one. Its harmonic values of the rest were 2.0% off on average and 9% at worst, and its changes between defects in one host were 8% off, with the right sign in 269 of the 270 that were over 3%. HSE06 was about 2% off, and PBEsol and RPBE 3 to 4% too low. Over both H and heavier atoms, 45 isotope shifts were 4.6% off. Most of the measured lines were read in abstracts, reviews and tables, and no mode in a gap of the host's bands was among them.", "known_error": "In 95 defects in oxides, nitrides and other crystals with wide gaps, a cell of about twice this size changed local modes by 0.5% on average and 2.6% at most, but for one that relaxed otherwise. A 2×2×2 k-mesh changed those of about 120 defects by 0.2% on average and 3% at most. Harder PAW files at 950 eV changed 115 defects' modes by 0.5% on average and 7% at most. Moving every atom changed three defects' by at most 0.2%. A mode near a band's edge can count as local in one cell and not in another, and one can be missed if it's weakly localised, above all in a gap, or if it lies mostly on a displaced neighbour. Under 1,000 cm⁻¹ HSE06's values, which come from its forces, are now and then rough. ", "definitions": "A local mode here lies outside the perfect crystal's phonon bands (over 1% above their top, or in a gap and 2.5% clear of them), and has at least 30% of its kinetic energy on the light atoms and their neighbours. The defect's other atoms may have modes of their own, which are given apart, and only where they were calculated and lie over 2% above the bands. The point group is that of the atoms within about 3 Å of the defect, to 0.05 Å. Modes that it makes degenerate are given as one, at their mean, since the cell's shape and its k-points can split them, and can lower the point group too. Wavenumbers are harmonic unless they're called anharmonic, and are for each element's commonest isotope. Whether a mode shows in infrared absorption or Raman scattering isn't calculated. A light atom's force constants and own wavenumbers are with every other atom held, along its three principal axes, and aren't lines of a spectrum. Its quartiles are those of the wavenumbers among which its kinetic energy along that axis is shared once all atoms move. Inside the host's bands these are rough, since they rest mostly on the perfect crystal's force constants, and are no sharp lines. A small v is a vacancy.", "notes": ["The partly guessed force constants suggest a further mode above the host's bands, on the defect's other atoms. It wasn't calculated, and may be false.", "It may have further local modes, whose calculation didn't settle."], "structure_in_r²SCAN": {"shape": "One Si lies between the sites, with 3 C at 1.77 to 1.98 Å and 4 Si at 2.14 to 2.41 Å. One Si lies between the sites, with 3 C at 1.77 to 2.03 Å and 5 Si at 2.14 to 2.55 Å. A 4-fold site of Si is empty, 1.06 Å from the Si and 1.26 Å from the Si. Those two atoms are 2.14 Å apart.", "point_group": "Cs", "atoms_Å": {"Si#1": "0.000 0.000 0.000", "C#2": "0.000 1.012 1.451", "C#3": "1.552 0.171 -1.292", "C#4": "-1.556 0.163 -1.296", "Si#5": "-0.002 1.317 -1.688", "Si#6": "1.506 -1.655 -0.643", "Si#7": "-1.519 -1.658 -0.646", "Si#8": "-1.610 0.150 1.974", "Si#9": "1.609 0.150 1.976", "C#10": "0.000 3.066 -1.392"}, "largest_force_left_eV/Å": 0.006}, "electrons_in_r²SCAN": {"net_spin_μB": 0, "least_gap_within_one_spin_at_the_k_point_eV": 1.45, "energies_of_other_net_spins_above_it_unrelaxed_eV": {"2 μB": 1.47}}, "top_of_the_host's_phonon_bands_in_r²SCAN": "956 cm⁻¹, from the force constants of a perfect cell of 160 sites. Those lack the long-range field of the longest longitudinal optical waves, which may lie higher, or in a gap. Without that field a gap among the optical bands can also close, and a mode in it then isn't listed.", "local_modes": [{"r²SCAN_wavenumber_cm⁻¹": 1031, "degeneracy": 1, "lies": "8% above the host's phonon bands", "motion": "It mainly stretches C#2–Si#1.", "shares_of_its_kinetic_energy": {"C#2": 0.65, "Si#1": 0.14, "C#10": 0.08, "Si#5": 0.03}, "moves_for_a_longest_of_1": {"Si#1": "0.00 -0.16 -0.25", "C#2": "0.00 0.79 0.62", "Si#5": "0.00 -0.13 0.01", "C#10": "0.01 0.31 0.14"}, "changes_of_bonds_with_those_moves": {"Si#1–C#2": 1.26, "Si#1–C#3": -0.16, "Si#1–C#4": -0.16, "Si#1–Si#5": -0.19, "Si#1–Si#6": -0.21, "Si#1–Si#7": -0.21, "Si#1–Si#8": 0.22, "Si#1–Si#9": 0.22}, "isotopes_in_r²SCAN": [{"change": "³⁰Si in place of ²⁸Si at Si#1", "wavenumber_cm⁻¹": 1027, "shift_cm⁻¹": -4.5}, {"change": "¹³C in place of ¹²C at C#2", "no_value": "It then mixes with other modes, or no longer counts as local."}], "by_method_cm⁻¹": {"r²SCAN": 1031, "HSE06": 1038, "PBEsol": 1008, "RPBE": 1019}, "methods'_range_as_%_of_their_mean": 2.9}, {"r²SCAN_wavenumber_cm⁻¹": 714, "degeneracy": 1, "lies": "in the gap between the host's phonon bands, from 627 to 740 cm⁻¹", "motion": "It mainly stretches Si#5–Si#1.", "shares_of_its_kinetic_energy": {"Si#5": 0.23, "Si#1": 0.14, "C#3": 0.1, "C#4": 0.09, "C#10": 0.06}, "moves_for_a_longest_of_1": {"Si#1": "0.02 -0.36 0.68", "C#2": "0.02 0.39 -0.17", "C#3": "0.32 -0.93 -0.20", "C#4": "-0.43 -0.83 -0.20", "Si#5": "0.00 0.66 -0.72", "Si#6": "-0.08 0.16 -0.02", "Si#7": "0.07 0.15 -0.01", "Si#8": "-0.01 -0.12 -0.06", "Si#9": "-0.01 -0.15 -0.09", "C#10": "0.02 0.61 0.41"}, "changes_of_bonds_with_those_moves": {"Si#1–C#2": -0.26, "Si#1–C#3": 0.74, "Si#1–C#4": 0.86, "Si#1–Si#5": 1.73, "Si#1–Si#6": -0.24, "Si#1–Si#7": -0.2, "Si#1–Si#8": -0.54, "Si#1–Si#9": -0.6}, "isotopes_in_r²SCAN": [{"change": "³⁰Si in place of ²⁸Si at Si#1", "wavenumber_cm⁻¹": 710, "shift_cm⁻¹": -3.2}, {"change": "³⁰Si in place of ²⁸Si at Si#5", "wavenumber_cm⁻¹": 709, "shift_cm⁻¹": -5.1}], "by_method_cm⁻¹": {"r²SCAN": 714, "HSE06": 717, "PBEsol": 698, "RPBE": 703}, "methods'_range_as_%_of_their_mean": 2.6}, {"r²SCAN_wavenumber_cm⁻¹": 690, "degeneracy": 1, "lies": "in the gap between the host's phonon bands, from 627 to 740 cm⁻¹", "motion": "It's mostly a motion of other atoms, with under a tenth of its kinetic energy on Si#1.", "shares_of_its_kinetic_energy": {"C#2": 0.29, "C#3": 0.18, "C#4": 0.09, "Si#1": 0.09, "Si#6": 0.05, "Si#7": 0.03}, "moves_for_a_longest_of_1": {"Si#1": "-0.02 0.18 0.31", "C#2": "0.06 0.74 -0.67", "C#3": "0.01 0.51 -0.59", "C#4": "-0.03 0.33 -0.45", "Si#6": "0.07 -0.25 0.05", "Si#7": "-0.07 -0.19 0.03", "Si#8": "-0.10 -0.08 0.09", "Si#9": "0.08 -0.07 0.09", "C#10": "-0.01 -0.13 0.22"}, "changes_of_bonds_with_those_moves": {"Si#1–C#2": -0.48, "Si#1–C#3": 0.63, "Si#1–C#4": 0.5, "Si#1–Si#5": 0.18, "Si#1–Si#6": 0.44, "Si#1–Si#7": 0.37, "Si#1–Si#8": -0.14, "Si#1–Si#9": -0.13}, "isotopes_in_r²SCAN": [{"change": "³⁰Si in place of ²⁸Si at Si#1", "wavenumber_cm⁻¹": 688, "shift_cm⁻¹": -2.1}], "by_method_cm⁻¹": {"r²SCAN": 690, "HSE06": 693, "PBEsol": 677, "RPBE": 682}, "methods'_range_as_%_of_their_mean": 2.3}, {"r²SCAN_wavenumber_cm⁻¹": 682, "degeneracy": 1, "lies": "in the gap between the host's phonon bands, from 627 to 740 cm⁻¹", "motion": "It's mostly a motion of other atoms, with under a tenth of its kinetic energy on Si#1.", "shares_of_its_kinetic_energy": {"C#2": 0.24, "C#3": 0.2, "C#4": 0.1, "Si#5": 0.05, "C#10": 0.03, "Si#9": 0.02, "Si#1": 0.02, "Si#8": 0.02}, "moves_for_a_longest_of_1": {"Si#1": "-0.02 -0.17 0.09", "C#2": "0.03 -0.54 0.84", "C#3": "0.13 0.48 -0.75", "C#4": "-0.14 0.26 -0.56", "Si#5": "0.02 0.01 -0.29", "Si#6": "0.06 -0.12 0.12", "Si#7": "-0.05 -0.05 0.10", "Si#8": "0.10 0.07 -0.16", "Si#9": "-0.12 0.08 -0.15", "C#10": "-0.01 0.12 -0.30"}, "changes_of_bonds_with_those_moves": {"Si#1–C#2": 0.4, "Si#1–C#3": 0.71, "Si#1–C#4": 0.54, "Si#1–Si#5": 0.42, "Si#1–Si#8": -0.26, "Si#1–Si#9": -0.23}, "isotopes_in_r²SCAN": [{"change": "³⁰Si in place of ²⁸Si at Si#1", "wavenumber_cm⁻¹": 681, "shift_cm⁻¹": -0.5}]}], "light_atoms_in_r²SCAN": [{"atom": "Si#1", "neighbours_Å": {"C#2": 1.769, "C#3": 2.027, "C#4": 2.032, "Si#5": 2.141, "Si#6": 2.328, "Si#7": 2.339, "Si#8": 2.552, "Si#9": 2.552}, "principal_axes": [{"axis": "-0.01 0.38 0.92", "force_constant_eV/Å²": 37.2, "own_wavenumber_cm⁻¹": 601, "quartiles_cm⁻¹": [330, 530, 690]}, {"axis": "0.00 0.92 -0.38", "force_constant_eV/Å²": 20.4, "own_wavenumber_cm⁻¹": 446, "quartiles_cm⁻¹": [220, 350, 530]}, {"axis": "1.00 0.00 0.00", "force_constant_eV/Å²": 15.2, "own_wavenumber_cm⁻¹": 385, "quartiles_cm⁻¹": [270, 310, 450]}]}], "bonds_by_method_Å": {"Si#1–C#2": {"r²SCAN": 1.769, "HSE06": 1.77, "PBEsol": 1.778, "RPBE": 1.778}}, "host_crystal": {"primitive_cell_Å": ["3.0779 0.0000 0.0000", "-1.5390 2.6655 0.0000", "0.0000 0.0000 10.0772"], "supercell_matrices": {"96 sites": [[4, 2, 0], [-2, 2, 0], [1, 2, 1]]}}, "run_times": ["r²SCAN relaxation, force constants and local modes, in VASP, in the small cell (97 atoms): 4,265 s on 16 vCPUs (AMD EPYC).", "HSE06 relaxation and displacements, in VASP, in the small cell (97 atoms): 1,315 s on 32 vCPUs (AMD EPYC).", "PBEsol relaxation and displacements, in VASP, in the small cell (97 atoms): 169 s on 16 vCPUs (AMD EPYC).", "RPBE relaxation and displacements, in VASP, in the small cell (97 atoms): 340 s on 16 vCPUs (AMD EPYC).", "r²SCAN single point at another spin, in VASP, in the small cell (97 atoms): 153 s on 16 vCPUs (AMD EPYC)."]}